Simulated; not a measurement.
{"series": "Substitutes for Ir, and its vacancy, at the 1/2⟨110⟩ 60° dislocation in Ir", "what_changes": "the defect", "about": "These values are gathered from the members' own records, and the series may have further members that aren't given here. A pair of members is compared in the methods that have both. The methods disagree on it if two put it in opposite orders, each by more than any stated margin, and it's otherwise too close to tell if one is within that margin. Signs are counted likewise. A percentage is null where the mean size is within the margin. Agreement between methods doesn't show that they're right.", "quantities": [{"quantity": "the binding energy at the best place found, in eV (positive for attraction)", "methods_and_checks": ["Plane-wave PAW DFT, on periodic arrays of dislocations 1 to 4 nm apart. PBEsol relaxed the structures, or RPBE those of Fe, Co and Ni, and the other methods are single points. This kind of calculation narrowly missed its check against measurements. r²SCAN gave 9 of 13 bindings within a factor of 1.5 (median error 18%), while H in Al, N in Fe, O in Ta and Ag in Al were 36 to 70% too weak. Differences between like cases had 13 of 16 signs right, but a median error of 53%, where 50% was allowed. That covers only the hosts Al, Fe, Ni, Cu, Ag, Ta and W."], "members": [{"member": "vacancy"}, {"member": "Mg", "r²SCAN": 0.7}, {"member": "Al", "r²SCAN": 0.4}, {"member": "Si"}, {"member": "P"}, {"member": "S"}, {"member": "Ar"}, {"member": "Sc", "PBEsol": 0.9}, {"member": "Ti"}, {"member": "V"}, {"member": "Cr", "PBEsol": 0.3}, {"member": "Mn"}, {"member": "Fe"}, {"member": "Co", "note": "Its record lists doubts."}, {"member": "Cu"}, {"member": "Zn"}, {"member": "Ga"}, {"member": "Ge"}, {"member": "Y"}, {"member": "Nb"}, {"member": "Mo"}, {"member": "Ru", "PBEsol": 0.08, "r²SCAN": 0.08, "RPBE": 0.07}, {"member": "Rh", "PBEsol": 0.1, "r²SCAN": 0.1, "RPBE": 0.09}, {"member": "Pd"}, {"member": "Ag"}, {"member": "In"}, {"member": "Sn"}, {"member": "Sb"}, {"member": "Hf"}, {"member": "Ta"}, {"member": "W", "PBEsol": 0.4}, {"member": "Re"}, {"member": "Os", "PBEsol": 0.05, "r²SCAN": 0.07, "RPBE": 0.05}, {"member": "Pt", "PBEsol": 0.3}, {"member": "Au"}, {"member": "Bi"}]}]}